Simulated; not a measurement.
{"series": "Adsorption of CoCp2 on rutile SnO₂(110)", "what_changes": "how the surface is ended", "about": "These values are gathered from the members' own records, and the series may have further members that aren't given here. A pair of members is compared in the methods that have both. The methods disagree on it if two put it in opposite orders, each by more than any stated margin, and it's otherwise too close to tell if one is within that margin. Signs are counted likewise. A percentage is null where the mean size is within the margin. Agreement between methods doesn't show that they're right.", "quantities": [{"quantity": "adsorption energy, in eV", "methods_and_checks": ["Plane-wave PAW DFT, with one adsorbate in a periodic slab's cell. A learned potential proposed the poses, r²SCAN+rVV10 relaxed the best, and the other functionals took its lowest structure, which they relaxed again on metals and left as it was elsewhere, so another form may be lower in them. Each value is for the lowest structure found in which the adsorbate stays whole, counted from the clean slab and the free adsorbate, and is negative for binding. A member that reacted in every start, or in effect in its lowest structure, is missing. Reactions weren't searched for and no barrier was calculated, so a member with no remark on a lower product may be only metastable too. Members can also differ in their cell, as each one's coverage shows, and unlike surfaces in their slab's thickness and in how fully they're ended."], "members": [{"member": "bare rutile SnO₂(110)", "note": "0.8 per nm²; no bond to the surface; on a denser k-mesh than usual; this state may have a partly filled band, so its energy may depend more than usual on the coverage; its class is unchecked against measurements; its own record has a doubt", "r²SCAN+rVV10": -2.34, "rev-vdW-DF2": -2.59, "RPBE-D3": -2.4}, {"member": "fluorinated rutile SnO₂(110), with 4.7 terminal F and 4.7 bridging F per nm²", "note": "0.8 per nm²; no bond to the surface; on a denser k-mesh than usual; this state may have a partly filled band, so its energy may depend more than usual on the coverage; its class is unchecked against measurements; its own record has a doubt", "r²SCAN+rVV10": -3.19, "rev-vdW-DF2": -3.55, "RPBE-D3": -3.42}, {"member": "hydroxylated rutile SnO₂(110), with 4.7 terminal OH and 4.7 bridging OH per nm²", "note": "0.8 per nm²; no bond to the surface; on a denser k-mesh than usual; this state may have a partly filled band, so its energy may depend more than usual on the coverage; its class is unchecked against measurements; its own record has a doubt", "r²SCAN+rVV10": -1.25, "rev-vdW-DF2": -1.57, "RPBE-D3": -1.57}], "agreement": {"margin": 0.05, "all methods": {"on_each_member's_sign": {"agree": 3, "disagree": 0}, "on_each_pair's_order": {"agree": 3, "disagree": 0}}, "rev-vdW-DF2 against r²SCAN+rVV10": {"on_each_member's_sign": {"agree": 3, "disagree": 0}, "on_each_pair's_order": {"agree": 3, "disagree": 0}, "mean_difference": -0.31, "mean_absolute_difference_as_percent_of_the_mean_size": 13.7, "mean_absolute_difference_in_changes_between_members_as_percent_of_their_mean_size": 5.7}, "RPBE-D3 against r²SCAN+rVV10": {"on_each_member's_sign": {"agree": 3, "disagree": 0}, "on_each_pair's_order": {"agree": 3, "disagree": 0}, "mean_difference": -0.203, "mean_absolute_difference_as_percent_of_the_mean_size": 9.0, "mean_absolute_difference_in_changes_between_members_as_percent_of_their_mean_size": 13.4}}}]}